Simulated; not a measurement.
{"material": "P-3m1 HfS₂(0001) on Cmcm YBO₃(100)", "family": "junctions of semiconductors and insulators", "design": {"substrate": "YBO3", "film": "HfS2", "fit": 1}, "method": "One abrupt interface between two stoichiometric slabs in vacuum, at 0 K, with the film strained to the substrate. Indices are on the axes of each space group's standard setting. Each crystal was relaxed beforehand in r²SCAN+rVV10 in VASP. The learned potential PET-MAD ranked its faces and endings, and with D3 chose the arrangement, and but for magnetic metals and some other magnets set the film's thinning and inner displacements and each slab's far face, which DFT holds as they are. r²SCAN+rVV10 in our DFT code (PAW, 480 eV, dipole correction) relaxed up to 6 Å on each side of the interface, and the same atoms of each slab alone, for up to three pairs of endings. The values are those of the pair with the highest work of separation less the cost of its two cuts, which is the potential's less what the bare slabs gain in DFT. Band edges are those of the unstrained bulk crystals in HSE06, plus any spin–orbit shift from r²SCAN in VASP, lined up by the atoms' potentials in each slab's middle, and followed to the interface along any field there.", "check_against_measurements": {"summary": "The valence offsets were compared with published measurements on 103 pairs, whatever face was measured, and the conduction offsets on 40, many of them derived from measured gaps. They were 0.91 and 0.93 eV off (root mean square). Half of the valence offsets were within 0.38 eV, but 19 missed by over 1 eV, and the worst by 3.9 eV. Sorted afterwards, those with a face that is said to be made neutral by a partly filled plane, or with a warning of a field, did no better than predicting no change, and those with a gap of over 6 eV were about 1.2 eV off. The work and the dipole are unchecked. About a fifth of the library was added after this comparison: most of its magnets, ordered alloys and semimetals, every crystal of over 24 atoms, and those with Pr, Nd or a noble gas.", "properties": {"valence offset": {"bar": "missed, with a mean error in a change of 0.92 eV, against a bar of 0.35 and 1.76 for predicting no change", "least_change_taken_as_resolved": "0.95 eV"}, "conduction offset": {"bar": "missed, with a mean error in a change of 0.70 eV, against a bar of 0.35 and 1.42 for predicting no change", "least_change_taken_as_resolved": "0.95 eV"}}}, "known_limit": "Our DFT code often warns that a k-mesh, which is shifted off Γ, lacks the crystal's symmetry. For 107 bulk crystals with that warning, the HSE06 gaps were within 0.1 eV of VASP's. Its effect on the slabs is untested.", "warnings": ["Only those faces of YBO₃ that have small cells were tried, so it may have one of lower energy.", "Nothing tests how far the two crystals would react in time, or whether this interface could be grown. Other faces, endings or oxygen contents can give very different values."], "substrate": {"formula": "YBO3", "space_group": "Cmcm", "lattice_lengths_A": [11.308, 6.519, 8.816], "face": "(100)", "cells_in_the_ending": 1, "outer_planes_before_relaxing": "Y₂O₄, B₂O₂ at 0.7 Å, Y₂B₂O₆ at 2.0 Å", "on_the_relaxed_bare_face": "each element's outermost atom lies at a depth of 0.0 Å for O, 0.3 Å for Y and 0.6 Å for B", "hse06_gap_eV": 7.12, "r2scan_rvv10_gap_without_spin_orbit_coupling_eV": 5.88, "spin_orbit_coupling_included": true, "bare_ionisation_energy_eV": 7.07, "bare_electron_affinity_eV": -0.04}, "film": {"formula": "HfS2", "space_group": "P-3m1", "lattice_lengths_A": [3.63, 3.63, 5.885], "face": "(0001)", "cells_in_the_ending": 1, "outer_planes_before_relaxing": "S, Hf at 1.4 Å, S at 2.9 Å", "on_the_relaxed_bare_face": "each element's outermost atom lies at a depth of 0.0 Å for S and 1.4 Å for Hf", "note": "The lattice lengths are the unstrained crystal's, and the bare levels the strained film's.", "hse06_gap_eV": 1.85, "r2scan_rvv10_gap_without_spin_orbit_coupling_eV": 1.33, "spin_orbit_coupling_included": true, "bare_ionisation_energy_eV": 6.83, "bare_electron_affinity_eV": 4.99}, "fit": "10 cells of HfS₂(0001) on 2 of YBO₃(100), with [1-100] along [010], in 114.9 Å² and 360 atoms; the film is strained by +3.7% and −2.9% in the plane and +0.1% along its normal", "values": {"valence_offset_eV": 0.27, "conduction_offset_eV": -5.0, "work_of_separation_J_per_m2": 0.46, "shortest_distance_across_A": 2.85, "interface_dipole_eV": 0.03, "alignment": "straddling (type I), with the lower conduction edge in HfS₂ and the higher valence edge in HfS₂"}, "standard_errors": {}, "definitions": {"valence_offset_eV": "The film's valence edge less the substrate's.", "conduction_offset_eV": "The film's conduction edge less the substrate's.", "work_of_separation_J_per_m2": "The energy to part the interface into two relaxed slabs, with the film still strained.", "shortest_distance_across_A": "The shortest distance between an atom of the substrate and one of the film.", "interface_dipole_eV": "How far joining raises the film's levels against the substrate's, from where a common vacuum level puts them."}, "search": ["the learned potential PET-MAD, with D3's dispersion, relaxed 32 placings, and has a work of separation of 0.63 J/m² for this one", "YBO₃ ends, before relaxing and in one cell of its face, in Y₂O₄, B₂O₂ at 0.7 Å, Y₂B₂O₆ at 2.0 Å", "HfS₂ ends, before relaxing and in one cell of its face, in S, Hf at 1.4 Å, S at 2.9 Å"], "other_endings": [], "bonding": "shortest distance across 2.85 Å (S–O, the film's atom first); contacts within 1.17 times their covalent radii and 0.7 Å of both atoms' shortest: S–Y 3.5 per nm² at 2.93–3.20 Å", "structure": {"cell_A": [[6.519, 0.0, 0.0], [0.0, 17.632, 0.0], [0.0, 0.0, 57.6]], "symbols": "O O O O Y Y B B O O Y Y B B O O O O O O O O B B Y Y O O O O O O O O Y Y B B O O Y Y B B O O O O O O O O B B Y Y O O O O O O O O Y Y B B O O Y Y B B O O O O O O O O B B Y Y O O O O O O O O Y Y B B O O Y Y B B O O O O O O O O B B Y Y O O O O O O O O Y Y B B O O Y Y B B O O O O O O O O B B Y Y O O O O O O O O Y Y B B O O Y Y B B O O O O O O O O B B Y Y O O O O O O O O Y Y B B O O Y Y B B O O O O O O O O B B Y Y O O O O O O O O Y Y B B O O Y Y B B O O O O O O O O B B Y Y O O O O S Hf S S Hf S S Hf S S Hf S S Hf S S Hf S S Hf S S Hf S S Hf S S Hf S S Hf S S Hf S S Hf S S Hf S S Hf S S Hf S S Hf S S Hf S S Hf S S Hf S S Hf S S Hf S S Hf S S Hf S S Hf S S Hf S S Hf S S Hf S S Hf S S Hf S S Hf S S Hf S S Hf S S Hf S S Hf S S Hf S S Hf S S Hf S S Hf S S Hf S", "substrate_atoms": 240, "positions_from_the_learned_potential_A": [[4.48, 5.33, 6.8], [4.48, 7.89, 6.8], [2.04, 3.49, 6.8], [2.04, 0.92, 6.8], [6.52, 0.0, 7.13], [0.0, 4.41, 7.13], [1.79, 2.2, 7.37], [4.73, 6.61, 7.36], [0.22, 2.2, 7.54], [6.3, 6.61, 7.54], [3.26, 0.0, 8.59], [3.26, 4.41, 8.6], [0.53, 6.61, 8.84], [5.99, 2.2, 8.84], [4.06, 6.61, 8.74], [2.46, 2.2, 8.74], [1.22, 7.89, 8.84], [5.3, 0.93, 8.83], [5.3, 3.49, 8.83], [1.22, 5.34, 8.83], [6.16, 6.61, 10.01], [0.36, 2.2, 10.01], [4.64, 6.61, 10.14], [1.88, 2.2, 10.14], [6.52, 17.63, 10.76], [0.0, 4.41, 10.76], [2.23, 3.45, 10.76], [2.22, 0.96, 10.76], [4.29, 5.37, 10.76], [4.29, 7.85, 10.76], [1.03, 5.36, 12.46], [1.03, 7.86, 12.46], [5.49, 3.45, 12.46], [5.49, 0.95, 12.46], [3.26, 0.0, 12.52], [3.26, 4.41, 12.52], [5.13, 2.2, 13.08], [1.39, 6.61, 13.08], [3.63, 2.2, 13.21], [2.89, 6.61, 13.21], [0.0, 0.0, 14.44], [0.0, 4.41, 14.44], [3.76, 6.61, 14.44], [2.76, 2.2, 14.44], [0.77, 6.61, 14.44], [5.75, 2.2, 14.44], [4.47, 7.88, 14.44], [2.05, 0.94, 14.44], [2.05, 3.47, 14.44], [4.47, 5.34, 14.44], [2.89, 6.61, 15.67], [3.63, 2.2, 15.67], [1.39, 6.61, 15.81], [5.13, 2.2, 15.81], [3.26, 0.0, 16.37], [3.26, 4.41, 16.37], [5.49, 3.45, 16.43], [5.49, 0.95, 16.43], [1.03, 5.36, 16.43], [1.03, 7.86, 16.43], [4.29, 5.36, 18.11], [4.29, 7.86, 18.11], [2.23, 3.45, 18.11], [2.23, 0.95, 18.11], [0.0, 0.0, 18.17], [0.0, 4.41, 18.17], [1.87, 2.2, 18.73], [4.65, 6.61, 18.73], [0.37, 2.2, 18.87], [6.15, 6.61, 18.87], [3.26, 0.0, 20.1], [3.26, 4.41, 20.1], [0.5, 6.61, 20.1], [6.02, 2.2, 20.1], [4.03, 6.61, 20.1], [2.49, 2.2, 20.1], [1.21, 7.88, 20.1], [5.31, 0.94, 20.1], [5.31, 3.47, 20.1], [1.21, 5.34, 20.1], [6.15, 6.61, 21.33], [0.37, 2.2, 21.33], [4.65, 6.61, 21.46], [1.87, 2.2, 21.46], [0.0, 0.0, 22.03], [0.0, 4.41, 22.03], [2.23, 3.45, 22.08], [2.23, 0.95, 22.08], [4.29, 5.36, 22.08], [4.29, 7.86, 22.08], [1.05, 5.37, 23.75], [1.05, 7.85, 23.75], [5.47, 3.45, 23.75], [5.47, 0.96, 23.75], [3.26, 0.0, 23.81], [3.26, 4.41, 23.81], [5.14, 2.21, 24.38], [1.38, 6.61, 24.39], [3.62, 2.2, 24.53], [2.91, 6.61, 24.53], [0.01, 0.0, 25.94], [0.01, 4.41, 25.95], [3.78, 6.62, 25.72], [2.74, 2.21, 25.72], [0.79, 6.62, 25.77], [5.74, 2.21, 25.76], [4.46, 7.9, 25.74], [2.05, 0.93, 25.72], [2.06, 3.49, 25.73], [4.49, 5.35, 25.73], [3.01, 6.62, 27.0], [3.52, 2.2, 27.0], [1.46, 6.61, 27.15], [5.08, 2.2, 27.14], [3.28, 17.62, 27.48], [3.28, 4.41, 27.5], [5.36, 3.48, 27.71], [5.35, 0.93, 27.7], [1.2, 5.33, 27.71], [1.17, 7.88, 27.73], [4.48, 14.14, 6.8], [4.48, 16.71, 6.8], [2.04, 12.3, 6.8], [2.04, 9.74, 6.8], [6.52, 8.82, 7.13], [0.0, 13.23, 7.13], [1.79, 11.02, 7.37], [4.73, 15.43, 7.36], [0.22, 11.02, 7.54], [6.3, 15.43, 7.54], [3.26, 8.82, 8.59], [3.26, 13.22, 8.6], [0.53, 15.43, 8.84], [5.99, 11.02, 8.84], [4.06, 15.43, 8.74], [2.46, 11.02, 8.74], [1.22, 16.71, 8.84], [5.3, 9.74, 8.83], [5.3, 12.3, 8.83], [1.22, 14.15, 8.83], [6.16, 15.43, 10.01], [0.36, 11.02, 10.01], [4.64, 15.43, 10.14], [1.88, 11.02, 10.14], [6.52, 8.82, 10.76], [0.0, 13.22, 10.76], [2.23, 12.26, 10.76], [2.22, 9.78, 10.76], [4.29, 14.18, 10.76], [4.29, 16.67, 10.76], [1.03, 14.18, 12.46], [1.03, 16.68, 12.46], [5.49, 12.27, 12.46], [5.49, 9.77, 12.46], [3.26, 8.82, 12.52], [3.26, 13.22, 12.52], [5.13, 11.02, 13.08], [1.39, 15.43, 13.08], [3.63, 11.02, 13.21], [2.89, 15.43, 13.21], [0.0, 8.82, 14.44], [0.0, 13.22, 14.44], [3.76, 15.43, 14.44], [2.76, 11.02, 14.44], [0.77, 15.43, 14.44], [5.75, 11.02, 14.44], [4.47, 16.7, 14.44], [2.05, 9.75, 14.44], [2.05, 12.29, 14.44], [4.47, 14.16, 14.44], [2.89, 15.43, 15.67], [3.63, 11.02, 15.67], [1.39, 15.43, 15.81], [5.13, 11.02, 15.81], [3.26, 8.82, 16.37], [3.26, 13.22, 16.37], [5.49, 12.27, 16.43], [5.49, 9.77, 16.43], [1.03, 14.18, 16.43], [1.03, 16.68, 16.43], [4.29, 14.18, 18.11], [4.29, 16.68, 18.11], [2.23, 12.27, 18.11], [2.23, 9.77, 18.11], [0.0, 8.82, 18.17], [0.0, 13.22, 18.17], [1.87, 11.02, 18.73], [4.65, 15.43, 18.73], [0.37, 11.02, 18.87], [6.15, 15.43, 18.87], [3.26, 8.82, 20.1], [3.26, 13.22, 20.1], [0.5, 15.43, 20.1], [6.02, 11.02, 20.1], [4.03, 15.43, 20.1], [2.49, 11.02, 20.1], [1.21, 16.7, 20.1], [5.31, 9.75, 20.1], [5.31, 12.29, 20.1], [1.21, 14.16, 20.1], [6.15, 15.43, 21.33], [0.37, 11.02, 21.33], [4.65, 15.43, 21.46], [1.87, 11.02, 21.46], [0.0, 8.82, 22.03], [0.0, 13.22, 22.03], [2.23, 12.27, 22.08], [2.23, 9.77, 22.08], [4.29, 14.18, 22.08], [4.29, 16.68, 22.08], [1.04, 14.19, 23.75], [1.05, 16.67, 23.75], [5.47, 12.26, 23.75], [5.47, 9.78, 23.75], [3.26, 8.82, 23.82], [3.26, 13.22, 23.81], [5.13, 11.02, 24.39], [1.38, 15.43, 24.38], [3.6, 11.02, 24.53], [2.9, 15.43, 24.52], [6.51, 8.82, 25.95], [6.51, 13.23, 25.94], [3.78, 15.42, 25.72], [2.72, 11.01, 25.72], [0.79, 15.43, 25.76], [5.72, 11.02, 25.77], [4.48, 16.69, 25.72], [2.04, 9.74, 25.73], [2.03, 12.29, 25.73], [4.46, 14.14, 25.72], [3.01, 15.42, 26.99], [3.5, 11.01, 26.99], [1.45, 15.43, 27.14], [5.04, 11.02, 27.14], [3.25, 8.82, 27.54], [3.23, 13.22, 27.52], [5.31, 12.3, 27.7], [5.33, 9.75, 27.72], [1.15, 14.16, 27.71], [1.19, 16.71, 27.7], [2.33, 2.01, 50.8], [1.22, 0.24, 49.37], [3.36, 0.24, 47.95], [2.24, 2.01, 44.93], [1.13, 0.25, 43.5], [3.28, 0.25, 42.07], [2.24, 2.01, 39.04], [1.13, 0.25, 37.61], [3.28, 0.25, 36.19], [2.16, 2.02, 33.16], [0.99, 0.25, 31.76], [3.18, 0.26, 30.35], [2.33, 5.54, 50.8], [1.22, 3.77, 49.37], [3.36, 3.77, 47.95], [2.24, 5.54, 44.93], [1.13, 3.77, 43.5], [3.28, 3.77, 42.07], [2.24, 5.54, 39.04], [1.13, 3.77, 37.61], [3.28, 3.77, 36.19], [2.16, 5.56, 33.15], [0.99, 3.78, 31.77], [3.18, 3.78, 30.34], [5.59, 3.77, 50.8], [4.48, 2.0, 49.37], [0.1, 2.01, 47.95], [5.5, 3.78, 44.93], [4.39, 2.01, 43.5], [0.02, 2.01, 42.07], [5.5, 3.78, 39.04], [4.39, 2.01, 37.61], [0.02, 2.01, 36.19], [5.4, 3.79, 33.22], [4.33, 2.02, 31.8], [6.43, 2.02, 30.35], [2.33, 9.06, 50.8], [1.22, 7.29, 49.37], [3.36, 7.3, 47.95], [2.24, 9.07, 44.93], [1.13, 7.3, 43.5], [3.28, 7.3, 42.07], [2.24, 9.07, 39.04], [1.13, 7.3, 37.61], [3.28, 7.3, 36.19], [2.18, 9.06, 33.16], [1.02, 7.31, 31.71], [3.23, 7.31, 30.29], [5.59, 7.3, 50.8], [4.48, 5.53, 49.37], [0.1, 5.53, 47.95], [5.5, 7.3, 44.93], [4.39, 5.54, 43.5], [0.02, 5.54, 42.07], [5.5, 7.3, 39.04], [4.39, 5.54, 37.61], [0.02, 5.54, 36.19], [5.43, 7.32, 33.2], [4.33, 5.56, 31.79], [6.42, 5.53, 30.33], [2.33, 12.59, 50.8], [1.22, 10.82, 49.37], [3.36, 10.82, 47.95], [2.24, 12.59, 44.93], [1.13, 10.83, 43.5], [3.28, 10.83, 42.07], [2.24, 12.59, 39.04], [1.13, 10.83, 37.61], [3.28, 10.83, 36.19], [2.19, 12.6, 33.14], [1.03, 10.82, 31.76], [3.2, 10.82, 30.28], [5.59, 10.83, 50.8], [4.48, 9.06, 49.37], [0.1, 9.06, 47.95], [5.5, 10.83, 44.93], [4.39, 9.06, 43.5], [0.02, 9.06, 42.07], [5.5, 10.83, 39.04], [4.39, 9.06, 37.61], [0.02, 9.06, 36.19], [5.42, 10.83, 33.21], [4.34, 9.07, 31.78], [6.45, 9.08, 30.34], [2.33, 16.12, 50.8], [1.22, 14.35, 49.37], [3.36, 14.35, 47.95], [2.24, 16.12, 44.93], [1.13, 14.35, 43.5], [3.28, 14.35, 42.07], [2.24, 16.12, 39.04], [1.13, 14.35, 37.61], [3.28, 14.35, 36.19], [2.16, 16.1, 33.14], [1.02, 14.34, 31.7], [3.23, 14.36, 30.29], [5.59, 14.35, 50.8], [4.48, 12.58, 49.37], [0.1, 12.59, 47.95], [5.5, 14.35, 44.93], [4.39, 12.59, 43.5], [0.02, 12.59, 42.07], [5.5, 14.35, 39.04], [4.39, 12.59, 37.61], [0.02, 12.59, 36.19], [5.43, 14.34, 33.18], [4.35, 12.57, 31.76], [6.46, 12.57, 30.33], [5.59, 0.25, 50.8], [4.48, 16.11, 49.37], [0.1, 16.11, 47.95], [5.5, 0.25, 44.93], [4.39, 16.12, 43.5], [0.02, 16.12, 42.07], [5.5, 0.25, 39.04], [4.39, 16.12, 37.61], [0.02, 16.12, 36.19], [5.4, 0.25, 33.21], [4.34, 16.1, 31.79], [6.42, 16.13, 30.32]], "relaxed_positions_A": [[4.48, 5.33, 6.8], [4.48, 7.89, 6.8], [2.04, 3.49, 6.8], [2.04, 0.92, 6.8], [6.52, 0.0, 7.13], [0.0, 4.41, 7.13], [1.79, 2.2, 7.37], [4.73, 6.61, 7.36], [0.22, 2.2, 7.54], [6.3, 6.61, 7.54], [3.26, 0.0, 8.59], [3.26, 4.41, 8.6], [0.53, 6.61, 8.84], [5.99, 2.2, 8.84], [4.06, 6.61, 8.74], [2.46, 2.2, 8.74], [1.22, 7.89, 8.84], [5.3, 0.93, 8.83], [5.3, 3.49, 8.83], [1.22, 5.34, 8.83], [6.16, 6.61, 10.01], [0.36, 2.2, 10.01], [4.64, 6.61, 10.14], [1.88, 2.2, 10.14], [6.52, 17.63, 10.76], [0.0, 4.41, 10.76], [2.23, 3.45, 10.76], [2.22, 0.96, 10.76], [4.29, 5.37, 10.76], [4.29, 7.85, 10.76], [1.03, 5.36, 12.46], [1.03, 7.86, 12.46], [5.49, 3.45, 12.46], [5.49, 0.95, 12.46], [3.26, 0.0, 12.52], [3.26, 4.41, 12.52], [5.13, 2.2, 13.08], [1.39, 6.61, 13.08], [3.63, 2.2, 13.21], [2.89, 6.61, 13.21], [0.0, 0.0, 14.44], [0.0, 4.41, 14.44], [3.76, 6.61, 14.44], [2.76, 2.2, 14.44], [0.77, 6.61, 14.44], [5.75, 2.2, 14.44], [4.47, 7.88, 14.44], [2.05, 0.94, 14.44], [2.05, 3.47, 14.44], [4.47, 5.34, 14.44], [2.89, 6.61, 15.67], [3.63, 2.2, 15.67], [1.39, 6.61, 15.81], [5.13, 2.2, 15.81], [3.26, 0.0, 16.37], [3.26, 4.41, 16.37], [5.49, 3.45, 16.43], [5.49, 0.95, 16.43], [1.03, 5.36, 16.43], [1.03, 7.86, 16.43], [4.29, 5.36, 18.11], [4.29, 7.86, 18.11], [2.23, 3.45, 18.11], [2.23, 0.95, 18.11], [0.0, 0.0, 18.17], [0.0, 4.41, 18.17], [1.87, 2.2, 18.73], [4.65, 6.61, 18.73], [0.37, 2.2, 18.87], [6.15, 6.61, 18.87], [3.26, 0.0, 20.1], [3.26, 4.41, 20.1], [0.5, 6.61, 20.1], [6.02, 2.2, 20.1], [4.03, 6.61, 20.1], [2.49, 2.2, 20.1], [1.21, 7.88, 20.1], [5.31, 0.94, 20.1], [5.31, 3.47, 20.1], [1.21, 5.34, 20.1], [6.15, 6.61, 21.33], [0.37, 2.2, 21.33], [4.65, 6.61, 21.46], [1.87, 2.2, 21.46], [0.0, 0.0, 22.03], [0.0, 4.41, 22.03], [2.23, 3.45, 22.08], [2.23, 0.95, 22.08], [4.29, 5.36, 22.08], [4.29, 7.86, 22.08], [1.04, 5.37, 23.78], [1.03, 7.86, 23.78], [5.49, 3.45, 23.77], [5.48, 0.96, 23.77], [3.26, -0.0, 23.79], [3.26, 4.41, 23.79], [5.15, 2.2, 24.39], [1.38, 6.61, 24.4], [3.62, 2.21, 24.52], [2.9, 6.61, 24.52], [0.0, 0.0, 25.9], [0.0, 4.41, 25.9], [3.78, 6.62, 25.71], [2.74, 2.21, 25.71], [0.79, 6.61, 25.78], [5.73, 2.2, 25.78], [4.47, 7.9, 25.73], [2.05, 0.93, 25.71], [2.05, 3.48, 25.72], [4.48, 5.35, 25.72], [3.0, 6.62, 26.98], [3.52, 2.21, 26.99], [1.45, 6.61, 27.16], [5.08, 2.2, 27.16], [3.26, 17.63, 27.44], [3.27, 4.41, 27.45], [5.35, 3.48, 27.73], [5.34, 0.92, 27.72], [1.19, 5.33, 27.73], [1.17, 7.89, 27.74], [4.48, 14.14, 6.8], [4.48, 16.71, 6.8], [2.04, 12.3, 6.8], [2.04, 9.74, 6.8], [6.52, 8.82, 7.13], [0.0, 13.23, 7.13], [1.79, 11.02, 7.37], [4.73, 15.43, 7.36], [0.22, 11.02, 7.54], [6.3, 15.43, 7.54], [3.26, 8.82, 8.59], [3.26, 13.22, 8.6], [0.53, 15.43, 8.84], [5.99, 11.02, 8.84], [4.06, 15.43, 8.74], [2.46, 11.02, 8.74], [1.22, 16.71, 8.84], [5.3, 9.74, 8.83], [5.3, 12.3, 8.83], [1.22, 14.15, 8.83], [6.16, 15.43, 10.01], [0.36, 11.02, 10.01], [4.64, 15.43, 10.14], [1.88, 11.02, 10.14], [6.52, 8.82, 10.76], [0.0, 13.22, 10.76], [2.23, 12.26, 10.76], [2.22, 9.78, 10.76], [4.29, 14.18, 10.76], [4.29, 16.67, 10.76], [1.03, 14.18, 12.46], [1.03, 16.68, 12.46], [5.49, 12.27, 12.46], [5.49, 9.77, 12.46], [3.26, 8.82, 12.52], [3.26, 13.22, 12.52], [5.13, 11.02, 13.08], [1.39, 15.43, 13.08], [3.63, 11.02, 13.21], [2.89, 15.43, 13.21], [0.0, 8.82, 14.44], [0.0, 13.22, 14.44], [3.76, 15.43, 14.44], [2.76, 11.02, 14.44], [0.77, 15.43, 14.44], [5.75, 11.02, 14.44], [4.47, 16.7, 14.44], [2.05, 9.75, 14.44], [2.05, 12.29, 14.44], [4.47, 14.16, 14.44], [2.89, 15.43, 15.67], [3.63, 11.02, 15.67], [1.39, 15.43, 15.81], [5.13, 11.02, 15.81], [3.26, 8.82, 16.37], [3.26, 13.22, 16.37], [5.49, 12.27, 16.43], [5.49, 9.77, 16.43], [1.03, 14.18, 16.43], [1.03, 16.68, 16.43], [4.29, 14.18, 18.11], [4.29, 16.68, 18.11], [2.23, 12.27, 18.11], [2.23, 9.77, 18.11], [0.0, 8.82, 18.17], [0.0, 13.22, 18.17], [1.87, 11.02, 18.73], [4.65, 15.43, 18.73], [0.37, 11.02, 18.87], [6.15, 15.43, 18.87], [3.26, 8.82, 20.1], [3.26, 13.22, 20.1], [0.5, 15.43, 20.1], [6.02, 11.02, 20.1], [4.03, 15.43, 20.1], [2.49, 11.02, 20.1], [1.21, 16.7, 20.1], [5.31, 9.75, 20.1], [5.31, 12.29, 20.1], [1.21, 14.16, 20.1], [6.15, 15.43, 21.33], [0.37, 11.02, 21.33], [4.65, 15.43, 21.46], [1.87, 11.02, 21.46], [0.0, 8.82, 22.03], [0.0, 13.22, 22.03], [2.23, 12.27, 22.08], [2.23, 9.77, 22.08], [4.29, 14.18, 22.08], [4.29, 16.68, 22.08], [1.03, 14.18, 23.78], [1.04, 16.67, 23.77], [5.48, 12.26, 23.78], [5.48, 9.77, 23.78], [3.26, 8.82, 23.79], [3.26, 13.22, 23.79], [5.14, 11.02, 24.4], [1.37, 15.43, 24.39], [3.61, 11.02, 24.52], [2.9, 15.43, 24.52], [6.52, 8.81, 25.9], [6.52, 13.23, 25.9], [3.78, 15.42, 25.71], [2.74, 11.02, 25.71], [0.79, 15.43, 25.78], [5.73, 11.02, 25.79], [4.48, 16.69, 25.71], [2.04, 9.74, 25.73], [2.04, 12.29, 25.72], [4.46, 14.14, 25.72], [3.0, 15.42, 26.98], [3.51, 11.02, 26.98], [1.45, 15.43, 27.16], [5.06, 11.02, 27.16], [3.25, 8.82, 27.48], [3.25, 13.23, 27.46], [5.32, 12.3, 27.73], [5.33, 9.74, 27.73], [1.17, 14.15, 27.73], [1.19, 16.71, 27.72], [2.35, 2.01, 50.81], [1.23, 0.24, 49.38], [3.37, 0.25, 47.95], [2.26, 2.01, 44.94], [1.15, 0.25, 43.51], [3.29, 0.25, 42.08], [2.26, 2.01, 39.05], [1.15, 0.25, 37.62], [3.29, 0.25, 36.19], [2.17, 2.01, 33.18], [1.01, 0.25, 31.77], [3.19, 0.25, 30.35], [2.35, 5.54, 50.81], [1.23, 3.77, 49.38], [3.37, 3.77, 47.95], [2.26, 5.54, 44.94], [1.15, 3.78, 43.51], [3.29, 3.77, 42.08], [2.26, 5.54, 39.05], [1.15, 3.78, 37.62], [3.29, 3.77, 36.19], [2.16, 5.56, 33.17], [1.01, 3.78, 31.77], [3.18, 3.77, 30.34], [5.61, 3.77, 50.81], [4.49, 2.0, 49.38], [0.11, 2.01, 47.95], [5.52, 3.78, 44.94], [4.41, 2.01, 43.51], [0.03, 2.01, 42.08], [5.52, 3.78, 39.05], [4.41, 2.01, 37.62], [0.03, 2.01, 36.19], [5.4, 3.78, 33.22], [4.34, 2.02, 31.78], [6.44, 2.01, 30.35], [2.35, 9.06, 50.81], [1.23, 7.29, 49.38], [3.37, 7.3, 47.95], [2.26, 9.07, 44.94], [1.15, 7.3, 43.51], [3.29, 7.3, 42.08], [2.26, 9.07, 39.05], [1.15, 7.3, 37.62], [3.29, 7.3, 36.19], [2.17, 9.05, 33.18], [1.02, 7.31, 31.72], [3.22, 7.31, 30.3], [5.61, 7.3, 50.81], [4.49, 5.53, 49.38], [0.11, 5.53, 47.95], [5.52, 7.3, 44.94], [4.41, 5.54, 43.51], [0.03, 5.54, 42.08], [5.52, 7.3, 39.05], [4.41, 5.54, 37.62], [0.03, 5.54, 36.19], [5.42, 7.31, 33.2], [4.33, 5.56, 31.78], [6.43, 5.53, 30.33], [2.35, 12.59, 50.81], [1.23, 10.82, 49.38], [3.37, 10.82, 47.95], [2.26, 12.59, 44.94], [1.15, 10.83, 43.51], [3.29, 10.83, 42.08], [2.26, 12.59, 39.05], [1.15, 10.83, 37.62], [3.29, 10.83, 36.19], [2.18, 12.6, 33.17], [1.03, 10.82, 31.76], [3.19, 10.82, 30.3], [5.61, 10.83, 50.81], [4.49, 9.06, 49.38], [0.11, 9.06, 47.95], [5.52, 10.83, 44.94], [4.41, 9.06, 43.51], [0.03, 9.06, 42.08], [5.52, 10.83, 39.05], [4.41, 9.06, 37.62], [0.03, 9.06, 36.19], [5.41, 10.83, 33.22], [4.33, 9.07, 31.78], [6.44, 9.08, 30.35], [2.35, 16.12, 50.81], [1.23, 14.35, 49.38], [3.37, 14.35, 47.95], [2.26, 16.12, 44.94], [1.15, 14.35, 43.51], [3.29, 14.35, 42.08], [2.26, 16.12, 39.05], [1.15, 14.35, 37.62], [3.29, 14.35, 36.19], [2.16, 16.09, 33.16], [1.02, 14.34, 31.7], [3.23, 14.35, 30.3], [5.61, 14.35, 50.81], [4.49, 12.58, 49.38], [0.11, 12.59, 47.95], [5.52, 14.36, 44.94], [4.41, 12.59, 43.51], [0.03, 12.59, 42.08], [5.52, 14.36, 39.05], [4.41, 12.59, 37.62], [0.03, 12.59, 36.19], [5.43, 14.34, 33.19], [4.33, 12.57, 31.77], [6.45, 12.57, 30.33], [5.61, 0.25, 50.81], [4.49, 16.11, 49.38], [0.11, 16.11, 47.95], [5.52, 0.25, 44.94], [4.41, 16.12, 43.51], [0.03, 16.12, 42.08], [5.52, 0.25, 39.05], [4.41, 16.12, 37.62], [0.03, 16.12, 36.19], [5.4, 0.25, 33.22], [4.34, 16.1, 31.78], [6.43, 16.13, 30.33]], "largest_force_eV_per_A": 0.058}, "run_times": ["structure search with the learned potential PET-MAD and D3 (360 atoms): 1,277 s on 16 vCPUs (AMD EPYC).", "r²SCAN+rVV10 potentials and edges of a bulk crystal in our DFT code, 2 runs (3 to 30 atoms): 5 to 10 s each on 16 vCPUs (AMD EPYC, Intel Xeon).", "HSE06 band edges of a bulk crystal in our DFT code (30 atoms): 8 s on 60 vCPUs (AMD EPYC).", "HSE06 band edges of a bulk crystal in our DFT code (3 atoms): 8 s on 16 vCPUs (AMD EPYC).", "r²SCAN+rVV10 relaxation of a slab in our DFT code (360 atoms): 2,094 s on 60 vCPUs (Intel Xeon).", "r²SCAN+rVV10 single point of a slab in our DFT code (360 atoms): 444 s on 60 vCPUs (Intel Xeon).", "r²SCAN+rVV10 relaxation of a slab in our DFT code, 2 runs (120 to 240 atoms): 215 to 428 s each on 16 vCPUs (AMD EPYC, Intel Xeon).", "r²SCAN+rVV10 single point of a slab in our DFT code, 2 runs (120 to 240 atoms): 141 to 367 s each on 16 vCPUs (AMD EPYC)."]}